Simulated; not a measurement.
{"series": "Adsorption of compounds of Al on Co(0001), with a full layer of H in fcc hollows", "what_changes": "the ligands", "about": "These values are gathered from the members' own records, and the series may have further members that aren't given here. A pair of members is compared in the methods that have both. The methods disagree on it if two put it in opposite orders, each by more than any stated margin, and it's otherwise too close to tell if one is within that margin. Signs are counted likewise. A percentage is null where the mean size is within the margin. Agreement between methods doesn't show that they're right.", "quantities": [{"quantity": "adsorption energy, in eV", "methods_and_checks": ["Plane-wave PAW DFT, with one adsorbate in a periodic slab's cell. A learned potential proposed the poses, r²SCAN+rVV10 relaxed the best, and the other functionals took its lowest structure, which they relaxed again on metals and left as it was elsewhere, so another form may be lower in them. Each value is for the lowest structure found in which the adsorbate stays whole, counted from the clean slab and the free adsorbate, and is negative for binding. A member that reacted in every start, or in effect in its lowest structure, is missing. Reactions weren't searched for and no barrier was calculated, so a member with no remark on a lower product may be only metastable too. Members can also differ in their cell, as each one's coverage shows, and unlike surfaces in their slab's thickness and in how fully they're ended."], "members": [{"member": "AlCl3", "note": "1.2 per nm²; Al partly bonded to the surface's H at 1.94 Å; counted from the monomer, though its vapour can be largely dimers; its class is unchecked against measurements", "r²SCAN+rVV10": -0.7, "rev-vdW-DF2": -0.5, "vdW-DF2": -0.43}, {"member": "AlMe2Cl", "note": "1.2 per nm²; no bond to the surface; counted from the monomer, though its vapour can be largely dimers; its class is unchecked against measurements", "r²SCAN+rVV10": -0.59, "rev-vdW-DF2": -0.49, "vdW-DF2": -0.46}, {"member": "AlMe3", "note": "1.2 per nm²; no bond to the surface; counted from the monomer, though its vapour can be largely dimers; its class is unchecked against measurements", "r²SCAN+rVV10": -0.59, "rev-vdW-DF2": -0.5, "vdW-DF2": -0.47}], "agreement": {"margin": 0.05, "rev-vdW-DF2 against r²SCAN+rVV10": {"on_each_member's_sign": {"agree": 3, "disagree": 0}, "on_each_pair's_order": {"agree": 0, "disagree": 0, "too_close_to_tell": 3}, "mean_difference": 0.13, "mean_absolute_difference_as_percent_of_the_mean_size": 20.7, "mean_absolute_difference_in_changes_between_members_as_percent_of_their_mean_size": 100.0}, "vdW-DF2 against r²SCAN+rVV10": {"on_each_member's_sign": {"agree": 3, "disagree": 0}, "on_each_pair's_order": {"agree": 0, "disagree": 0, "too_close_to_tell": 3}, "mean_difference": 0.173, "mean_absolute_difference_as_percent_of_the_mean_size": 27.7, "mean_absolute_difference_in_changes_between_members_as_percent_of_their_mean_size": 136.4}}}]}